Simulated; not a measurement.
{"material": "Fm-3m TaC(100) on R-3m LiRhO₂(0001)", "family": "metals on semiconductors and insulators", "design": {"substrate": "LiRhO2", "film": "TaC", "fit": 1}, "method": "One abrupt interface between two stoichiometric slabs in vacuum, at 0 K, with the film strained to the substrate. Indices are on the axes of each space group's standard setting. Each crystal was relaxed beforehand in r²SCAN+rVV10 in VASP. The learned potential PET-MAD ranked its faces and endings, and with D3 chose the arrangement, and but for magnetic metals and some other magnets set the film's thinning and inner displacements and each slab's far face, which DFT holds as they are. r²SCAN+rVV10 in our DFT code (PAW, 480 eV, dipole correction) relaxed up to 6 Å on each side of the interface, and the same atoms of each slab alone, for up to three pairs of endings. The values are those of the pair with the highest work of separation less the cost of its two cuts, which is the potential's less what the bare slabs gain in DFT. Band edges are those of the unstrained bulk crystals in HSE06, plus any spin–orbit shift from r²SCAN in VASP, lined up by the atoms' potentials in each slab's middle, and followed to the interface along any field there.", "check_against_measurements": {"summary": "The barriers were compared with published measurements on 249 pairs, whatever face was measured and with a pair's two barriers related by its measured gap, and were 0.45 eV off for electrons and 0.53 for holes (root mean square), with the largest misses on wide gaps. Their differences between two substrates under one metal beat predicting none, though for electrons only narrowly without the gaps of over 5 eV, but those between two metals on one substrate didn't: they were 0.44 eV off against 0.38, though 70% of those measured at 0.2 eV or more had the right sign. The works were compared with those of 62 pairs, mostly from liquid drops on ceramics or glass and then raised by 28% (the median by which the solid metals' calculated surface energies exceed their liquids' measured surface tensions), and were 0.76 J/m² too high on average, most of all on nitrides, SiC and diamond, and their differences were worse than predicting none (1.04 against 0.54 J/m²). The dipole is unchecked. Where two metals' barriers were calculated to differ by 0.65 eV or more, the measured difference was typically a third of that, so a ranking of metals is the calculation's, and may not hold in real contacts. The 25 electron barriers that were calculated at 0.6 eV or less, with 1.5 eV or more for holes, were 0.5 eV too low on average. About a fifth of the library was added after this comparison: most of its magnets, ordered alloys and semimetals, every crystal of over 24 atoms, and those with Pr, Nd or a noble gas. Eleven electron barriers with those metals, seven of them Cr's, were then 0.77 eV off, or 0.43 without Cr on BN, which was 2.2 eV too low. Three more were stopped unfinished.", "properties": {"electron barrier": {"bar": "missed, with an error in a change of substrate of 0.63 eV, against a bar of 0.40 and 1.31 for predicting no change", "least_change_taken_as_resolved": "0.65 eV"}, "hole barrier": {"bar": "missed, with an error in a change of substrate of 0.80 eV, against a bar of 0.40 and 1.71 for predicting no change", "least_change_taken_as_resolved": "0.8 eV"}}, "failed": {"a barrier's change between two metals on one substrate": "an error of 0.44 eV, against a bar of 0.40 and 0.38 for predicting no change", "work of separation": "an error in a change of 1.04 J/m², against a bar of 0.45 and 0.54 for predicting no change"}}, "warnings": ["Nothing tests how far the two crystals would react in time, or whether this interface could be grown. Other faces, endings or oxygen contents can give very different values."], "caution": "Some of these results are doubtful; see the notes after them.", "substrate": {"formula": "LiRhO2", "space_group": "R-3m", "lattice_lengths_A": [3.034, 3.034, 13.973], "face": "(0001)", "cells_in_the_ending": 2, "outer_planes_before_relaxing": "Li, O₂ at 1.2 Å, Rh₂ at 2.3 Å", "on_the_relaxed_bare_face": "each element's outermost atom lies at a depth of 0.0 Å for Li, 0.8 Å for O and 1.9 Å for Rh", "hse06_gap_eV": 3.38, "r2scan_rvv10_gap_without_spin_orbit_coupling_eV": 1.85, "spin_orbit_coupling_included": true, "bare_ionisation_energy_eV": 3.8, "bare_electron_affinity_eV": 0.42}, "film": {"formula": "TaC", "space_group": "Fm-3m", "lattice_lengths_A": [4.455, 4.455, 4.455], "face": "(100)", "cells_in_the_ending": 1, "outer_planes_before_relaxing": "TaC, TaC at 2.2 Å", "on_the_relaxed_bare_face": "each element's outermost atom lies at a depth of 0.0 Å for C and 0.2 Å for Ta", "note": "The lattice lengths are the unstrained crystal's, and the bare levels the strained film's.", "bare_work_function_eV": 3.67}, "fit": "5 cells of TaC(100) on 6 of LiRhO₂(0001), with [011] along [1-210], in 47.8 Å² and 156 atoms; the film is strained by +0.1% and −3.7% in the plane and +0.6% along its normal", "values": {"electron_barrier_eV": 1.75, "hole_barrier_eV": 1.63, "work_of_separation_J_per_m2": 0.82, "shortest_distance_across_A": 2.08, "interface_dipole_eV": 1.5}, "standard_errors": {}, "definitions": {"electron_barrier_eV": "The substrate's conduction edge less the Fermi level.", "hole_barrier_eV": "The Fermi level less the substrate's valence edge.", "work_of_separation_J_per_m2": "The energy to part the interface into two relaxed slabs, with the film still strained.", "shortest_distance_across_A": "The shortest distance between an atom of the substrate and one of the film.", "interface_dipole_eV": "How far joining raises the film's levels against the substrate's, from where a common vacuum level puts them."}, "search": ["the learned potential PET-MAD, with D3's dispersion, relaxed 32 placings, and has a work of separation of 0.95 J/m² for this one", "LiRhO₂(0001) is made neutral by a partly filled outer plane, and ends, before relaxing and in 2 cells of its face, in Li, O₂ at 1.2 Å, Rh₂ at 2.3 Å", "TaC ends, before relaxing and in one cell of its face, in TaC, TaC at 2.2 Å"], "other_endings": [], "bonding": "shortest distance across 2.08 Å (C–Li, the film's atom first); contacts within 1.17 times their covalent radii and 0.7 Å of both atoms' shortest: C–Li 6.3 per nm² at 2.08–2.29 Å, Ta–Li 4.2 per nm² at 2.88 Å", "structure": {"cell_A": [[3.034, 0.0, 0.0], [0.0, 15.767, 0.0], [0.0, 0.0, 44.8]], "symbols": "Li O O Rh Rh O O Li Li O O Rh Rh O O Li Li O O Rh Rh O O Li Li O O Rh Rh O O Li Li O O Rh Rh O O Li Li O O Rh Rh O O Li Li O O Rh Rh O O Li Li O O Rh Rh O O Li Li O O Rh Rh O O Li Li O O Rh Rh O O Li Li O O Rh Rh O O Li Li O O Rh Rh O O Li Ta C Ta C Ta C Ta C Ta C Ta C Ta C Ta C Ta C Ta C Ta C Ta C Ta C Ta C Ta C Ta C Ta C Ta C Ta C Ta C Ta C Ta C Ta C Ta C Ta C Ta C Ta C Ta C Ta C Ta C", "substrate_atoms": 96, "positions_from_the_learned_potential_A": [[0.0, 3.55, 6.76], [1.52, 2.68, 7.54], [3.03, 5.22, 7.61], [3.03, 1.75, 8.63], [1.52, 4.39, 8.7], [1.51, 0.91, 9.73], [3.03, 3.47, 9.76], [1.52, 2.63, 10.98], [0.01, 5.25, 10.99], [0.0, 1.75, 12.21], [1.52, 4.38, 12.21], [1.52, 0.88, 13.3], [0.0, 3.5, 13.3], [0.0, 5.26, 14.38], [1.52, 2.63, 14.38], [0.0, 1.75, 15.63], [1.52, 4.38, 15.63], [1.52, 0.88, 16.87], [0.0, 3.5, 16.87], [0.0, 5.26, 17.95], [1.52, 2.63, 17.95], [1.52, 4.38, 19.04], [0.0, 1.75, 19.04], [1.52, 0.91, 20.31], [3.03, 3.52, 20.33], [3.03, 5.2, 21.54], [1.52, 2.65, 21.56], [1.52, 4.41, 22.67], [0.0, 1.75, 22.64], [0.0, 3.5, 23.76], [1.52, 0.9, 23.71], [1.52, 2.59, 24.61], [0.0, 8.81, 6.76], [1.52, 7.93, 7.54], [3.03, 10.48, 7.61], [3.03, 7.0, 8.63], [1.52, 9.65, 8.7], [1.51, 6.17, 9.73], [3.03, 8.73, 9.76], [1.52, 7.89, 10.98], [0.01, 10.51, 10.99], [0.0, 7.01, 12.21], [1.52, 9.64, 12.21], [1.52, 6.13, 13.3], [0.0, 8.76, 13.3], [0.0, 10.51, 14.38], [1.52, 7.88, 14.38], [0.0, 7.01, 15.63], [1.52, 9.64, 15.63], [1.52, 6.13, 16.87], [0.0, 8.76, 16.87], [0.0, 10.51, 17.95], [1.52, 7.88, 17.95], [1.52, 9.64, 19.04], [0.0, 7.01, 19.04], [1.51, 6.16, 20.27], [3.03, 8.73, 20.24], [3.03, 10.5, 21.4], [1.52, 7.88, 21.39], [1.52, 9.64, 22.48], [3.03, 7.01, 22.51], [3.03, 8.76, 23.55], [1.52, 6.24, 23.61], [1.51, 8.08, 24.52], [0.0, 14.06, 6.76], [1.52, 13.19, 7.54], [3.03, 15.73, 7.61], [3.03, 12.26, 8.63], [1.52, 14.9, 8.7], [1.51, 11.42, 9.73], [3.03, 13.98, 9.76], [1.52, 13.14, 10.98], [0.01, 15.76, 10.99], [0.0, 12.26, 12.21], [1.52, 14.89, 12.21], [1.52, 11.39, 13.3], [0.0, 14.01, 13.3], [0.0, 15.77, 14.38], [1.52, 13.14, 14.38], [0.0, 12.26, 15.63], [1.52, 14.89, 15.63], [1.52, 11.39, 16.87], [0.0, 14.01, 16.87], [0.0, 15.77, 17.95], [1.52, 13.14, 17.95], [1.52, 14.89, 19.04], [0.0, 12.26, 19.04], [1.53, 11.38, 20.23], [3.03, 14.03, 20.32], [3.03, 15.74, 21.62], [1.52, 13.21, 21.5], [1.52, 14.88, 22.71], [3.03, 12.24, 22.51], [0.0, 13.88, 23.75], [1.51, 11.35, 23.52], [1.51, 12.86, 24.56], [1.52, 5.6, 37.8], [3.03, 4.02, 38.03], [3.03, 7.17, 35.65], [1.51, 5.6, 35.73], [1.51, 5.6, 33.47], [3.03, 7.17, 33.47], [3.03, 7.18, 31.21], [1.51, 5.6, 31.27], [1.51, 5.59, 29.07], [3.03, 7.18, 29.0], [3.03, 7.15, 26.94], [1.51, 5.59, 26.7], [1.52, 2.45, 37.8], [3.03, 0.87, 38.03], [3.03, 4.02, 35.65], [1.51, 2.44, 35.73], [1.51, 2.44, 33.47], [3.03, 4.02, 33.47], [3.03, 4.02, 31.2], [1.51, 2.44, 31.26], [1.51, 2.45, 29.04], [3.03, 4.02, 28.97], [3.03, 4.04, 26.9], [1.51, 2.44, 26.67], [1.52, 15.06, 37.8], [3.03, 13.48, 38.03], [3.03, 0.87, 35.65], [1.51, 15.06, 35.73], [1.51, 15.06, 33.47], [3.03, 0.87, 33.47], [3.03, 0.87, 31.2], [1.51, 15.06, 31.27], [1.51, 15.06, 29.07], [3.03, 0.87, 28.98], [3.03, 0.85, 26.9], [1.51, 15.06, 26.69], [1.52, 11.91, 37.8], [3.03, 10.33, 38.03], [3.03, 13.48, 35.65], [1.51, 11.9, 35.73], [1.51, 11.9, 33.47], [3.03, 13.48, 33.47], [3.03, 13.48, 31.21], [1.51, 11.9, 31.25], [1.51, 11.9, 29.03], [3.03, 13.48, 28.99], [3.03, 13.52, 26.93], [1.51, 11.93, 26.62], [1.52, 8.75, 37.8], [3.03, 7.18, 38.03], [3.03, 10.33, 35.65], [1.51, 8.75, 35.73], [1.51, 8.75, 33.47], [3.03, 10.33, 33.47], [3.03, 10.33, 31.17], [1.51, 8.75, 31.25], [1.51, 8.76, 29.03], [3.03, 10.33, 28.94], [3.03, 10.34, 26.86], [1.51, 8.73, 26.62]], "relaxed_positions_A": [[0.0, 3.55, 6.76], [1.52, 2.68, 7.54], [3.03, 5.22, 7.61], [3.03, 1.75, 8.63], [1.52, 4.39, 8.7], [1.51, 0.91, 9.73], [3.03, 3.47, 9.76], [1.52, 2.63, 10.98], [0.01, 5.25, 10.99], [0.0, 1.75, 12.21], [1.52, 4.38, 12.21], [1.52, 0.88, 13.3], [0.0, 3.5, 13.3], [0.0, 5.26, 14.38], [1.52, 2.63, 14.38], [0.0, 1.75, 15.63], [1.52, 4.38, 15.63], [1.52, 0.88, 16.87], [0.0, 3.5, 16.87], [0.0, 5.26, 17.95], [1.52, 2.63, 17.95], [1.52, 4.38, 19.04], [0.0, 1.75, 19.04], [1.52, 0.91, 20.33], [3.03, 3.52, 20.35], [3.03, 5.18, 21.58], [1.52, 2.63, 21.65], [1.52, 4.41, 22.73], [-0.0, 1.75, 22.73], [-0.0, 3.53, 23.87], [1.52, 0.89, 23.8], [1.52, 2.6, 24.62], [0.0, 8.81, 6.76], [1.52, 7.93, 7.54], [3.03, 10.48, 7.61], [3.03, 7.0, 8.63], [1.52, 9.65, 8.7], [1.51, 6.17, 9.73], [3.03, 8.73, 9.76], [1.52, 7.89, 10.98], [0.01, 10.51, 10.99], [0.0, 7.01, 12.21], [1.52, 9.64, 12.21], [1.52, 6.13, 13.3], [0.0, 8.76, 13.3], [0.0, 10.51, 14.38], [1.52, 7.88, 14.38], [0.0, 7.01, 15.63], [1.52, 9.64, 15.63], [1.52, 6.13, 16.87], [0.0, 8.76, 16.87], [0.0, 10.51, 17.95], [1.52, 7.88, 17.95], [1.52, 9.64, 19.04], [0.0, 7.01, 19.04], [1.52, 6.15, 20.27], [3.03, 8.72, 20.24], [3.03, 10.52, 21.41], [1.52, 7.86, 21.41], [1.52, 9.64, 22.48], [3.03, 7.0, 22.53], [3.03, 8.77, 23.55], [1.52, 6.24, 23.64], [1.51, 8.09, 24.49], [0.0, 14.06, 6.76], [1.52, 13.19, 7.54], [3.03, 15.73, 7.61], [3.03, 12.26, 8.63], [1.52, 14.9, 8.7], [1.51, 11.42, 9.73], [3.03, 13.98, 9.76], [1.52, 13.14, 10.98], [0.01, 15.76, 10.99], [0.0, 12.26, 12.21], [1.52, 14.89, 12.21], [1.52, 11.39, 13.3], [0.0, 14.01, 13.3], [0.0, 15.77, 14.38], [1.52, 13.14, 14.38], [0.0, 12.26, 15.63], [1.52, 14.89, 15.63], [1.52, 11.39, 16.87], [0.0, 14.01, 16.87], [0.0, 15.77, 17.95], [1.52, 13.14, 17.95], [1.52, 14.89, 19.04], [0.0, 12.26, 19.04], [1.52, 11.36, 20.23], [3.03, 14.02, 20.32], [3.03, 15.76, 21.69], [1.52, 13.22, 21.55], [1.52, 14.88, 22.77], [3.03, 12.24, 22.55], [-0.0, 13.88, 23.82], [1.52, 11.33, 23.53], [1.51, 12.85, 24.55], [1.52, 5.61, 37.78], [3.03, 4.03, 38.02], [3.03, 7.18, 35.63], [1.51, 5.61, 35.71], [1.51, 5.6, 33.45], [3.03, 7.18, 33.45], [3.03, 7.18, 31.16], [1.51, 5.61, 31.25], [1.51, 5.58, 29.03], [3.03, 7.18, 28.97], [3.03, 7.15, 26.91], [1.51, 5.6, 26.69], [1.52, 2.45, 37.78], [3.03, 0.88, 38.02], [3.03, 4.03, 35.63], [1.51, 2.45, 35.71], [1.51, 2.45, 33.45], [3.03, 4.03, 33.45], [3.03, 4.03, 31.17], [1.51, 2.45, 31.24], [1.51, 2.46, 29.01], [3.03, 4.02, 28.95], [3.03, 4.04, 26.85], [1.51, 2.45, 26.7], [1.52, 15.07, 37.78], [3.03, 13.49, 38.02], [3.03, 0.87, 35.63], [1.51, 15.07, 35.71], [1.51, 15.06, 33.45], [3.03, 0.87, 33.45], [3.03, 0.87, 31.16], [1.51, 15.06, 31.25], [1.51, 15.07, 29.04], [3.03, 0.88, 28.95], [3.03, 0.85, 26.87], [1.51, 15.07, 26.7], [1.52, 11.91, 37.78], [3.03, 10.34, 38.02], [3.03, 13.49, 35.63], [1.51, 11.91, 35.71], [1.51, 11.91, 33.45], [3.03, 13.49, 33.45], [3.03, 13.49, 31.17], [1.51, 11.91, 31.24], [1.51, 11.91, 29.0], [3.03, 13.49, 28.98], [3.03, 13.52, 26.9], [1.51, 11.93, 26.64], [1.52, 8.76, 37.78], [3.03, 7.18, 38.02], [3.03, 10.33, 35.63], [1.51, 8.76, 35.71], [1.51, 8.76, 33.45], [3.03, 10.33, 33.45], [3.03, 10.33, 31.14], [1.51, 8.76, 31.24], [1.51, 8.77, 29.01], [3.03, 10.34, 28.93], [3.03, 10.34, 26.84], [1.51, 8.74, 26.63]], "largest_force_eV_per_A": 0.02}, "notes_on_the_results": {"known_limit": "Against measurements of liquid metals on crystals with a gap, this method's works of separation did worse than predicting no change. They are those of ideal, clean faces, and can be many times the measured ones, above all on diamond, SiC and nitrides. Our DFT code often warns that a k-mesh, which is shifted off Γ, lacks the crystal's symmetry. For 107 bulk crystals with that warning, the HSE06 gaps were within 0.1 eV of VASP's. Its effect on the slabs is untested. ", "warnings": ["LiRhO₂'s bare levels, and so the dipole, are those of its partly filled plane, and may be far from a real surface's. So may the line-up, where the crystals hardly bond."]}, "run_times": ["structure search with the learned potential PET-MAD and D3 (156 atoms): 234 s on 16 vCPUs (AMD EPYC).", "r²SCAN+rVV10 potentials and edges of a bulk crystal in our DFT code (4 atoms): 7 s on 16 vCPUs (AMD EPYC).", "HSE06 band edges of a bulk crystal in our DFT code (4 atoms): 5 s on 16 vCPUs (AMD EPYC).", "r²SCAN+rVV10 relaxation of a slab in our DFT code, 3 runs (60 to 156 atoms): 96 to 850 s each on 16 vCPUs (Intel Xeon).", "r²SCAN+rVV10 single point of a slab in our DFT code, 3 runs (60 to 156 atoms): 85 to 465 s each on 16 vCPUs (Intel Xeon)."]}